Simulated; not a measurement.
{"formula": "Hf2RhIrGe2", "space_group": "Pmc2_1", "property": "plasma frequency and Fermi velocity", "method": {"name": "r²SCAN", "program": "The DFT code and BoltzTraP2 26.3.1", "known_error": "In our tests on 28 metals, its plasma frequencies missed the measured ones by 13% in the median and were mostly too high, most of all in the magnets Fe and FeSn, at 1.7 and 2.6 times the measured."}, "notes": ["BoltzTraP2 interpolated the bands from 184 irreducible k-points. The sums over the Fermi surface are at 300 K, without spin–orbit coupling. The plasma frequency is Drude's, unscreened. All electrons are taken to have one mean free path λ, which isn't calculated. Correlations that make electrons heavier are left out."], "values": {"plasma_frequency_eV": 2.89, "rms_fermi_velocity_1e5_m_per_s": 2.92, "resistivity_times_mean_free_path_1e-16_ohm_m2": 17.9, "lowest_plasma_frequency_eV": 2.61, "highest_plasma_frequency_eV": 3.27, "resistivity_times_mean_free_path_along_best_axis_1e-16_ohm_m2": 14.9, "resistivity_times_mean_free_path_along_worst_axis_1e-16_ohm_m2": 22.4}, "structure": {"cell": {"a": 3.996, "b": 7.534, "c": 6.529}, "sites": [["Hf", "2a", 0, 0.0603, 0], ["Hf", "2b", 0.5, 0.4385, 0.0456], ["Rh", "2a", 0, 0.3158, 0.3732], ["Ir", "2b", 0.5, 0.1842, 0.673], ["Ge", "2a", 0, 0.3682, 0.7573], ["Ge", "2b", 0.5, 0.1342, 0.2894]], "relaxed_in": "r²SCAN", "starting_structure": "a guess, made by putting other elements into another crystal's structure, and relaxing or resizing it with learned potentials"}, "ground_state": {"method": "r²SCAN", "program": "dft", "energy_above_hull_meV_per_atom": 0, "magnetic_order": "none"}, "notes_on_the_results": {"notes": ["The plasma frequency is 3.27 eV along b, 2.75 along a and 2.61 along c, with a root mean square of 2.89. On their own k-mesh, these sums have 0.61 states per eV and atom at the Fermi level.", "The resistivity times λ is 14.9 × 10⁻¹⁶ Ω m² along b, 18.0 along a and 22.4 along c, with a harmonic mean of 17.9."]}, "run_times": {"this_property": ["r²SCAN single point with band energies, 3 runs (12 atoms, 224 k-points): from 17 s (bands at 78 k-points) to 47 s (bands at 320 k-points) on 16 vCPUs (AMD EPYC), summing to 87 s.", "BoltzTraP2, band interpolation and Boltzmann transport, 2 runs (12 atoms, 4 bands): 3 s (78 irreducible k-points) and 3 s (184 irreducible k-points) on 4 vCPUs (AMD EPYC).", "Together these used 24 vCPU-minutes."]}}